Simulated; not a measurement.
{"formula": "Sc6AtO12", "space_group": "R-3", "property": "Bader charges", "method": {"name": "r²SCAN, with Bader's analysis of the density", "program": "our DFT code", "known_error": "In our tests on over 100 crystals, our DFT code's and VASP's mean charges of an element differed by 0.01 e in the median, and by about 0.3 e at most, in perchlorates, where our DFT code's match a calculation with all the electrons."}, "notes": ["Sites are numbered by element in the order of the structure's list, and are given only where an element's atoms differ by 0.05 e or more.", "A Bader charge is not an oxidation state: in a salt it's usually smaller, and in an alloy it also counts how the atoms share the space.", "Our own script averages the atoms' charges, and gives any maximum of the density on a bond between two like atoms of a non-metal or metalloid to those atoms.", "The values leave out spin–orbit coupling.", "The remaining notes are on the crystal's structure and ground state.", "Nearly all the compounds of At from which the hull is built are copies of like elements' compounds, so a missing competing phase is likelier than usual.", "Spin–orbit coupling, left out unless a result names it, is strong in At. In our r²SCAN tests it raised four astatides' formation energies by 0.2 eV per At atom, lowered KAtF₄'s by as much, and narrowed the astatides' gaps by up to 0.9 eV.", "r²SCAN can choose the wrong magnetic order, or give one to a crystal that really has none."], "caution": "The crystal's structure or ground state is in some doubt; see the notes after the results.", "structure": {"cell": {"a": 9.42, "c": 8.805}, "sites": [["Sc", "18f", 0.0283, 0.2441, 0.6372], ["At", "3a", 0, 0, 0], ["O", "18f", 0.0226, 0.2139, 0.3929], ["O", "18f", 0.0215, 0.1971, 0.8774]], "relaxed_in": "r²SCAN", "starting_structure": "a guess, made by putting other elements into another crystal's structure, with its cell estimated from like compounds, by learned potentials and a fit to DFT's volumes"}, "values": {"mean_charges_e": {"Sc": 2.12, "At": 3.04, "O": -1.31}, "charges_of_unlike_sites_e": {"O1": -1.37, "O2": -1.25}, "mean_basin_volumes_Å3": {"Sc": 8.6, "At": 12.8, "O": 13.4}}, "ground_state": {"method": "r²SCAN", "program": "our DFT code", "energy_above_hull_meV_per_atom": 16, "magnetic_order": "ferromagnetic", "kind_of_order_is_decided_in_this_method": false}, "notes_on_the_results": {"notes": ["The remaining notes are on the crystal's structure and ground state.", "The magnetic order is undecided, since a rougher run with opposed spins, which are slight within the atomic spheres, ended near or below parallel spins and wasn't followed up.", "In r²SCAN, a gap as narrow as this crystal's is often half the real one, or less."]}, "run_times": {"this_property": ["Our DFT code, r²SCAN single point with Bader charges (19 atoms, 160 k-points, spin-polarised): 26 s on 16 vCPUs (Intel Xeon)."]}}